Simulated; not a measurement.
{"series": "Pairs of an interstitial Fe with a defect on a site of Si in silicon, at the charge 0", "what_changes": "the partner", "about": "These values are gathered from the members' own records, and the series may have further members that aren't given here. A pair of members is compared in the methods that have both. The methods disagree on it if two put it in opposite orders, each by more than any stated margin, and it's otherwise too close to tell if one is within that margin. Signs are counted likewise. A percentage is null where the mean size is within the margin. Agreement between methods doesn't show that they're right.", "quantities": [{"quantity": "the relaxation volume, in Å³", "methods_and_checks": ["Plane-wave PAW DFT, from supercells' stresses, with each method on its own lattice. Against measurements, and as a share of their mean size, HSE06 missed the volumes of 12 dopants in Si, Ge, GaAs and diamond by 20% on average, the pressure shifts of 16 levels in Si, Ge, GaAs and InP by 19%, and the traceless dipoles of 6 defects in Si and diamond by 26%, with every clear sign right. Most of those levels' shifts are largely the band's own. No other host was checked, and so no oxide or nitride."], "members": [{"member": "Al on a site of Si", "HSE06": 9.3, "DD-r²SCAN": 8.4, "r²SCAN": 7.5}, {"member": "Au on a site of Si", "HSE06": 8.4, "DD-r²SCAN": 7.2, "r²SCAN": 6.0}, {"member": "B on a site of Si", "HSE06": -12.1, "DD-r²SCAN": -12.7, "r²SCAN": -13.7}, {"member": "Ga on a site of Si", "HSE06": 7.9, "DD-r²SCAN": 6.6, "r²SCAN": 5.6}, {"member": "In on a site of Si", "HSE06": 16.5, "DD-r²SCAN": 15.4, "r²SCAN": 14.5}, {"member": "Zn on a site of Si", "HSE06": 8.3, "DD-r²SCAN": 6.3, "r²SCAN": 5.0}], "agreement": {"margin": 0.7, "all methods": {"on_each_member's_sign": {"agree": 6, "disagree": 0}, "on_each_pair's_order": {"agree": 12, "disagree": 0, "too_close_to_tell": 3}}, "DD-r²SCAN against HSE06": {"on_each_member's_sign": {"agree": 6, "disagree": 0}, "on_each_pair's_order": {"agree": 12, "disagree": 0, "too_close_to_tell": 3}, "mean_difference": -1.18, "mean_absolute_difference_as_percent_of_the_mean_size": 11.4, "mean_absolute_difference_in_changes_between_members_as_percent_of_their_mean_size": 5.6}, "r²SCAN against HSE06": {"on_each_member's_sign": {"agree": 6, "disagree": 0}, "on_each_pair's_order": {"agree": 12, "disagree": 0, "too_close_to_tell": 3}, "mean_difference": -2.23, "mean_absolute_difference_as_percent_of_the_mean_size": 21.4, "mean_absolute_difference_in_changes_between_members_as_percent_of_their_mean_size": 7.2}}}]}